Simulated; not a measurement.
{"formula": "AgAuBr4", "space_group": "C2/c", "property": "effective masses", "method": {"name": "r²SCAN+rVV10 without spin–orbit coupling or phonons, as the bare bands' conductivity masses, averaged over each edge's carriers at 300 K", "program": "Our DFT code and BoltzTraP2 26.3.1", "known_error": "We have no test on the edges of a gap that may lie between d levels, whose masses depend strongly on the functional."}, "notes": ["The layers lie in the bc plane.", "A carrier's mass is the harmonic mean over directions.", "The distance to the next band is the least at one k-point, among the states within 0.1 eV of the edge.", "Spin–orbit coupling on its heavy atoms can change the masses markedly.", "Coordinates of k are in the reciprocal axes of the conventional cell.", "The remaining notes are on the crystal's structure and ground state.", "r²SCAN+rVV10 puts Cu's and Ag's filled d levels too high, so such a compound's gap is typically 1 to 2 eV too narrow, and can close."], "caution": "Some of these results are doubtful; see the notes after them.", "structure": {"cell": {"a": 13.212, "b": 4.137, "c": 13.594, "beta": 117.31}, "sites": [["Ag", "4e", 0, 0.4809, 0.25], ["Au", "4a", 0, 0, 0], ["Br", "8f", 0.1216, 0.0108, 0.4072], ["Br", "8f", 0.142, 0.3278, 0.6522]], "relaxed_in": "r²SCAN+rVV10", "starting_structure": "a guess, made by putting other elements into another crystal's structure, and relaxing or resizing it with learned potentials"}, "values": {"electron_mass_mₑ": 0.81, "electron_masses_by_direction_mₑ": {"at 10° from a": 0.45, "at 10° from the normal to the ab plane": 0.83, "along b": 3.3}, "electron_mass_within_layers_mₑ": 1.1, "electron_density_of_states_mass_mₑ": 1.1, "effective_density_of_conduction_states_at_300_K_per_cm3": 3e+19, "conduction_bottom_at": "zone-boundary point k = (1, 0, 0)", "distance_to_the_next_conduction_band_eV": 0.41, "hole_mass_mₑ": 1.3, "hole_masses_by_direction_mₑ": {"along b": 0.8, "at 5° from the normal to the ab plane": 1.3, "at 5° from a": 3.0}, "hole_mass_within_layers_mₑ": 1.1, "hole_density_of_states_mass_mₑ": 1.4, "effective_density_of_valence_states_at_300_K_per_cm3": 4.3e+19, "valence_top_at": "zone-boundary point k = (1, 0, 0)", "distance_to_the_next_valence_band_eV": 0.1}, "ground_state": {"method": "r²SCAN+rVV10", "program": "our DFT code", "energy_above_hull_meV_per_atom": 0, "magnetic_order": "none"}, "repeats": [{"of": "a calculation of effective masses", "report": ["Carrier masses, on the structure that our DFT code relaxed, by BoltzTraP2 on VASP's bands in r²SCAN+rVV10 without spin–orbit coupling, whose gap is 0.36 eV. They are averaged over the carriers in all of a band edge's valleys at 300 K, with one relaxation time. Below, k is in the reciprocal axes of the conventional cell.", "Electrons, whose edge lies at the zone-boundary point k = (1, 0, 0): 0.45 mₑ at 10° from a, 0.83 at 10° from the normal to the ab plane and 3.32 along b, with a harmonic mean of 0.80. Within the layers the mass runs from 0.63 mₑ along c to 3.32 along b, with a harmonic mean of 1.07. Their density-of-states mass, with all bands and valleys, is 1.11 mₑ. At the edge's own wavevector, the next band lies 0.64 eV higher. Among the states within 0.1 eV of the edge, that vertical distance falls to about 0.41 eV.", "Holes, whose edge lies at the zone-boundary point k = (1, 0, 0): 0.81 mₑ along b, 1.31 at 5° from the normal to the ab plane and 3.01 at 5° from a, with a harmonic mean of 1.29. Within the layers the mass runs from 0.81 mₑ along b to 1.57 along c, with a harmonic mean of 1.07. Their density-of-states mass, with all bands and valleys, is 1.46 mₑ. At the edge's own wavevector, the next band lies 0.27 eV lower. Among the states within 0.1 eV of the edge, that vertical distance falls to about 0.10 eV.", "Each run chooses its own uniform k-mesh, which here has 180 points, so part of any difference from another run may be the mesh's."], "run_times": {"this_calculation": ["BoltzTraP2, band interpolation and Boltzmann transport (12 atoms, 6 bands, 622 irreducible k-points): 27 s on 4 vCPUs (AMD EPYC)."]}}], "notes_on_the_results": {"notes": ["The gap of these bands, 0.38 eV, is well under HSE06's with spin–orbit coupling, 1.21, so their edges may be other states than the real ones, or have other shapes."]}, "run_times": {"this_property": ["Our DFT code, r²SCAN+rVV10 single point with band energies, 6 runs (12 atoms, 100 k-points): from 6 s (bands at 53 k-points) to 32 s (bands at 320 k-points) on 16 vCPUs, summing to 1.7 min.", "BoltzTraP2, band interpolation and Boltzmann transport (12 atoms, 6 bands, 628 irreducible k-points): 21 s on 4 vCPUs (Intel Xeon).", "Together these used 29 vCPU-minutes."]}}